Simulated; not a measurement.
{"formula": "SrYPt2P2", "space_group": "P-3m1", "property": "plasma frequency and Fermi velocity", "method": {"name": "r²SCAN", "program": "The DFT code and BoltzTraP2 26.3.1", "known_error": "In our tests on 28 metals, its plasma frequencies missed the measured ones by 13% in the median and were mostly too high, most of all in the magnets Fe and FeSn, at 1.7 and 2.6 times the measured."}, "notes": ["BoltzTraP2 interpolated the bands from 512 irreducible k-points. The sums over the Fermi surface are at 300 K, without spin–orbit coupling. The plasma frequency is Drude's, unscreened. All electrons are taken to have one mean free path λ, which isn't calculated. Correlations that make electrons heavier are left out."], "values": {"plasma_frequency_eV": 4.05, "rms_fermi_velocity_1e5_m_per_s": 8.52, "resistivity_times_mean_free_path_1e-16_ohm_m2": 26.0, "lowest_plasma_frequency_eV": 0.57, "highest_plasma_frequency_eV": 4.94, "resistivity_times_mean_free_path_along_best_axis_1e-16_ohm_m2": 17.4, "resistivity_times_mean_free_path_along_worst_axis_1e-16_ohm_m2": null}, "structure": {"cell": {"a": 4.115, "c": 8.379}, "sites": [["Sr", "1a", 0, 0, 0], ["Y", "1b", 0, 0, 0.5], ["Pt", "2d", "1/3", "2/3", 0.2725], ["P", "2d", "1/3", "2/3", 0.7359]], "relaxed_in": "r²SCAN", "starting_structure": "a guess, made by putting other elements into a structure that a learned potential had relaxed, and scaling its cell"}, "ground_state": {"method": "r²SCAN", "program": "dft", "energy_above_hull_meV_per_atom": 0, "magnetic_order": "none"}, "notes_on_the_results": {"notes": ["The plasma frequency is 4.94 eV in the ab plane and 0.57 along c, with a root mean square of 4.05. On their own k-mesh, these sums have 0.18 states per eV and atom at the Fermi level.", "The resistivity times λ is 17.4 × 10⁻¹⁶ Ω m² in the ab plane and 1400 along c, with a harmonic mean of 26.0. A product of over 999 isn't given as a value, since it is only rough, and the k-mesh's noise can make it far too low."]}, "run_times": {"this_property": ["r²SCAN single point with band energies, 2 runs (6 atoms, 450 k-points): 10 s (bands at 84 k-points) and 12 s (bands at 198 k-points) on 4 vCPUs (AMD EPYC).", "r²SCAN single point with band energies, 3 runs (6 atoms, 450 k-points): from 13 s to 17 s (both of those: bands at 320 k-points) on 16 vCPUs (Intel Xeon), summing to 47 s.", "BoltzTraP2, band interpolation and Boltzmann transport, 3 runs (6 atoms, 5 bands): from 8 s (84 irreducible k-points) to 9 s (512 irreducible k-points) on 4 vCPUs (Intel Xeon), summing to 25 s.", "Together these used 16 vCPU-minutes."]}}